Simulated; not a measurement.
{"title": "O dissolved in V₂AlC, between its sites and at its vacancies", "series": ["Light impurities in V₂AlC, at Al vacancies", "Light impurities in V₂AlC, at C vacancies", "Light impurities in V₂AlC, at V vacancies", "Light impurities in V₂AlC, between the sites", "O in conducting carbides, at vacancies", "O in conducting carbides, between the sites"], "method": "Plane-wave PAW DFT in VASP 6.6.1, in a neutral periodic cell of the ideal crystal, of fixed size, with no spin–orbit coupling. The supercells have no spin, though PBEsol tested the guest's main structures for a moment. The learned potentials PET-MAD-S 1.6 and PET-OMAD-S 1.0 proposed structures and shaped the optimiser's steps, and give none of the values. r²SCAN relaxed them with quicker settings: a coarse 2×2×2 k-mesh, a smearing of 0.2 eV, a cutoff of 400 eV, and softer PAW datasets, some with fewer semicore shells. Those also gave the guest's force constants, by central differences with the host held still. Its final energies are single points at 500 eV, with the recommended or harder datasets, on a 5×5×5 mesh in the coarse mesh's density (Harris's energy), extrapolated from a smearing of 0.1 eV to none. For those each structure was given any symmetry that it had within 0.1 Å, and stretched to those datasets' lattice, which was relaxed at 800 eV. r²SCAN+rVV10, PBEsol and RPBE gave single points at those structures on the coarse mesh, stretched to each one's own lattice (for r²SCAN+rVV10 only to first order, by the pressure), and take r²SCAN's correction for the mesh and its force constants. Each relaxed its own gases and elements.", "search": "Each potential relaxed the guest from starts all over the crystal and within 2.8 Å of each vacancy, and shook the lowest forms. Forms with a neighbour of another element in the vacancy, and the guest at that neighbour's site, were also sought. r²SCAN screened the unlike low ones by single points, and relaxed the likeliest. A lower form can be missed, and the guest meets no other defect or guest. Twenty random cases were searched again, harder and from another seed but with the same potentials. They gave no lower interstitial, and one trap that was 0.04 eV lower. ", "definitions": "A solution energy is that of putting one guest atom in the crystal, in the lowest form found, and is positive where that costs energy. It's static unless it has the zero-point energies, of the guest and the gas alone. At a vacancy the guest may take the empty site or lie beside it, and the removed atom joins its own pure element (face-centred cubic Al; diamond; body-centred cubic V), so those energies are lower in a crystal that is poor in that element, and the sites are not for one equilibrium. A binding energy is that gained when an interstitial guest meets a vacancy that is already there. A solubility is the guests per host atom in equilibrium with 1 bar of each named gas, for an ideal gas and guests that don't meet. Above about −2 it only says how far the guest's activity must fall for the solution to be dilute, and any compound that the guest forms with the host would cap it. Values at a temperature count the guest's own harmonic vibrations and its equivalent places, but not the host's vibrations, expansion, melting or changes of phase, which can be worth a decade or two. A relaxation volume is the defect's swelling of the crystal at a fixed shape: the rise in the cell's pressure times its volume, over the bulk modulus for an even scaling of the perfect crystal. A free crystal's can differ much where the crystal is anisotropic or its atoms shift under pressure, and a small one even in sign. The strain energy is roughly what the even swelling would release, and hasn't been taken off.", "known_errors": "We found no sound measurement for this sort of guest and host, so these values are unchecked. In tests, a still finer mesh moved solution and binding energies by up to 0.07 eV (6%) in eight cases, harder datasets at 600 eV by up to 0.04 eV (1%) in six, and a self-consistent density moved five solution energies by up to 0.03 eV (1%). Seventeen metals' vacancies were within 3% of a second program's. The fine mesh's own correction can be 0.6 eV (20 to 60%), so the other methods, which borrow it, aren't wholly independent. The cell's size wasn't tested. Relaxation volumes come from the coarse mesh, and were up to 12% off for five interstitials, and probably about 20% for copper's vacancy, though one doubtful test gave 50%.", "host": {"name": "V₂AlC", "structure": "layered MAX phase", "space_group": "P6_3/mmc (194)", "r²SCAN lattice constants, Å": [2.886, 2.886, 13.117], "r²SCAN bulk modulus, under a uniform stretch with no relaxation, GPa": 218, "supercell": "128 sites, about 12 Å or more from their images", "formation energy, eV per atom": {"r²SCAN": -0.61, "r²SCAN+rVV10": -0.61, "PBEsol": -0.58, "RPBE": -0.55}, "r²SCAN mean Bader charges, e": {"V": 1.0, "Al": -0.28, "C": -1.73}}, "forms": {"as an interstitial": {"solution energy, eV": {"from O₂ gas": {"static": {"r²SCAN": -3.34, "r²SCAN+rVV10": -3.45, "PBEsol": -3.18, "RPBE": -2.62}, "with zero-point energies": {"r²SCAN": -3.3, "r²SCAN+rVV10": -3.41, "PBEsol": -3.14, "RPBE": -2.58}}, "from H₂O, leaving H₂": {"static": {"r²SCAN": -0.85, "r²SCAN+rVV10": -0.96, "PBEsol": -0.54, "RPBE": -0.26}, "with zero-point energies": {"r²SCAN": -1.06, "r²SCAN+rVV10": -1.17, "PBEsol": -0.75, "RPBE": -0.46}}}, "agreement": "r²SCAN, r²SCAN+rVV10, PBEsol and RPBE put the static solution energy from O₂ gas from -3.45 to -2.62 eV, a spread of 25% of r²SCAN's value.", "log₁₀ of the solubility in this form": {"under O₂": {"100 °C": {"r²SCAN": 39.4, "r²SCAN+rVV10": 40.9, "PBEsol": 37.2, "RPBE": 29.7}, "400 °C": {"r²SCAN": 19.4, "r²SCAN+rVV10": 20.2, "PBEsol": 18.2, "RPBE": 14.0}, "800 °C": {"r²SCAN": 10.2, "r²SCAN+rVV10": 10.7, "PBEsol": 9.5, "RPBE": 6.8}}, "under H₂O and H₂": {"100 °C": {"r²SCAN": 11.1, "r²SCAN+rVV10": 12.6, "PBEsol": 6.9, "RPBE": 2.9}, "400 °C": {"r²SCAN": 4.9, "r²SCAN+rVV10": 5.7, "PBEsol": 2.6, "RPBE": 0.4}, "800 °C": {"r²SCAN": 2.2, "r²SCAN+rVV10": 2.7, "PBEsol": 0.7, "RPBE": -0.7}}}, "r²SCAN's lowest form": {"form": "The guest lies 1.67 Å from the nearest site, which is one of Al.", "guest's nearest atoms' distances, Å": {"Al": [1.85, 1.85, 1.85], "V": [2.14, 2.14]}, "guest's Bader charge, e": -1.77, "guest's Bader volume, Å³": 11.2, "quanta of the guest's vibrations, meV": [54, 66, 66], "relaxation volume, Å³": 3.7, "strain energy of the fixed cell, eV": 0.01, "atoms around the guest (x y z from it, Å)": "Al 1.60 -0.92 0.00; Al -1.60 -0.92 0.00; Al 0.00 1.85 0.00; V 0.00 0.00 -2.14; V 0.00 0.00 2.14; Al 2.89 1.67 0.00; Al -2.89 1.67 0.00; Al 0.00 -3.34 0.00"}}, "at the Al vacancy": {"lone vacancy's formation energy, eV": {"r²SCAN": 3.03, "r²SCAN+rVV10": 3.13, "PBEsol": 2.99, "RPBE": 2.72}, "solution energy, with the making of the vacancy, eV": {"from O₂ gas": {"static": {"r²SCAN": -0.7, "r²SCAN+rVV10": -0.72, "PBEsol": -0.62, "RPBE": -0.35}, "with zero-point energies": {"r²SCAN": -0.67, "r²SCAN+rVV10": -0.69, "PBEsol": -0.58, "RPBE": -0.31}}, "from H₂O, leaving H₂": {"static": {"r²SCAN": 1.78, "r²SCAN+rVV10": 1.76, "PBEsol": 2.02, "RPBE": 2.02}, "with zero-point energies": {"r²SCAN": 1.57, "r²SCAN+rVV10": 1.54, "PBEsol": 1.81, "RPBE": 1.81}}}, "binding energy, eV": {"static": {"r²SCAN": 0.39, "r²SCAN+rVV10": 0.4, "PBEsol": 0.42, "RPBE": 0.44}, "with zero-point energies": {"r²SCAN": 0.4, "r²SCAN+rVV10": 0.41, "PBEsol": 0.43, "RPBE": 0.45}}, "agreement": "r²SCAN, r²SCAN+rVV10, PBEsol and RPBE put the static binding energy from 0.39 to 0.44 eV, a spread of 13% of r²SCAN's value.", "log₁₀ of the vacancies per host atom that would trap half of the guests": {"100 °C": {"r²SCAN": -6.5, "r²SCAN+rVV10": -6.6, "PBEsol": -7.0, "RPBE": -7.2}, "400 °C": {"r²SCAN": -4.2, "r²SCAN+rVV10": -4.2, "PBEsol": -4.4, "RPBE": -4.5}, "800 °C": {"r²SCAN": -3.1, "r²SCAN+rVV10": -3.1, "PBEsol": -3.2, "RPBE": -3.3}}, "in r²SCAN": {"form": "The guest lies 1.62 Å from the nearest site, which is one of Al. Site with no atom of its own within 0.7 Å: Al (1.6 Å from the guest).", "guest's nearest atoms' distances, Å": {"Al": [1.82, 1.82], "V": [2.07, 2.07]}, "guest's Bader charge, e": -1.64, "guest's Bader volume, Å³": 12.6, "quanta of the guest's vibrations, meV": [48, 49, 72], "relaxation volume, Å³": 0.8, "strain energy of the fixed cell, eV": 0.0, "atoms around the guest (x y z from it, Å)": "Al 1.58 -0.90 0.00; Al 0.01 1.82 0.00; V 0.03 0.02 -2.07; V 0.03 0.02 2.07; Al -2.85 1.65 0.00; Al 0.00 -3.29 0.00; Al 2.93 1.69 0.00; V -2.87 0.03 -2.16"}}, "at the C vacancy": {"lone vacancy's formation energy, eV": {"r²SCAN": 2.68, "r²SCAN+rVV10": 2.71, "PBEsol": 2.65, "RPBE": 2.4}, "solution energy, with the making of the vacancy, eV": {"from O₂ gas": {"static": {"r²SCAN": -1.95, "r²SCAN+rVV10": -2.08, "PBEsol": -2.03, "RPBE": -1.37}, "with zero-point energies": {"r²SCAN": -1.92, "r²SCAN+rVV10": -2.05, "PBEsol": -1.99, "RPBE": -1.33}}, "from H₂O, leaving H₂": {"static": {"r²SCAN": 0.53, "r²SCAN+rVV10": 0.4, "PBEsol": 0.61, "RPBE": 0.99}, "with zero-point energies": {"r²SCAN": 0.32, "r²SCAN+rVV10": 0.19, "PBEsol": 0.4, "RPBE": 0.79}}}, "binding energy, eV": {"static": {"r²SCAN": 1.3, "r²SCAN+rVV10": 1.34, "PBEsol": 1.5, "RPBE": 1.15}, "with zero-point energies": {"r²SCAN": 1.3, "r²SCAN+rVV10": 1.35, "PBEsol": 1.5, "RPBE": 1.15}}, "agreement": "r²SCAN, r²SCAN+rVV10, PBEsol and RPBE put the static binding energy from 1.15 to 1.50 eV, a spread of 27% of r²SCAN's value.", "log₁₀ of the vacancies per host atom that would trap half of the guests": {"100 °C": {"r²SCAN": -18.2, "r²SCAN+rVV10": -18.8, "PBEsol": -20.9, "RPBE": -16.2}, "400 °C": {"r²SCAN": -10.4, "r²SCAN+rVV10": -10.7, "PBEsol": -11.9, "RPBE": -9.2}, "800 °C": {"r²SCAN": -6.8, "r²SCAN+rVV10": -7.0, "PBEsol": -7.7, "RPBE": -6.0}}, "in r²SCAN": {"form": "The guest is on a site of C, 0.0 Å from its centre.", "guest's nearest atoms' distances, Å": {"V": [2.03, 2.03, 2.03, 2.03, 2.03, 2.03]}, "guest's Bader charge, e": -1.36, "guest's Bader volume, Å³": 8.6, "quanta of the guest's vibrations, meV": [58, 60, 60], "relaxation volume, Å³": -1.4, "strain energy of the fixed cell, eV": 0.0, "atoms around the guest (x y z from it, Å)": "V 0.00 1.67 1.15; V 1.45 -0.84 1.15; V -1.45 -0.84 1.15; V 1.45 0.84 -1.15; V -1.45 0.84 -1.15; V 0.00 -1.67 -1.15; C 2.88 0.00 0.00; C -2.88 0.00 0.00; C 1.44 2.49 0.00; C -1.44 2.49 0.00; C -1.44 -2.49 0.00; C 1.44 -2.49 0.00"}}, "at the V vacancy": {"lone vacancy's formation energy, eV": {"r²SCAN": 3.77, "r²SCAN+rVV10": 3.87, "PBEsol": 3.97, "RPBE": 3.54}, "solution energy, with the making of the vacancy, eV": {"from O₂ gas": {"static": {"r²SCAN": 0.03, "r²SCAN+rVV10": 0.04, "PBEsol": 0.42, "RPBE": 0.44}, "with zero-point energies": {"r²SCAN": 0.07, "r²SCAN+rVV10": 0.08, "PBEsol": 0.46, "RPBE": 0.49}}, "from H₂O, leaving H₂": {"static": {"r²SCAN": 2.51, "r²SCAN+rVV10": 2.53, "PBEsol": 3.05, "RPBE": 2.81}, "with zero-point energies": {"r²SCAN": 2.31, "r²SCAN+rVV10": 2.32, "PBEsol": 2.85, "RPBE": 2.61}}}, "binding energy, eV": {"static": {"r²SCAN": 0.4, "r²SCAN+rVV10": 0.38, "PBEsol": 0.38, "RPBE": 0.48}, "with zero-point energies": {"r²SCAN": 0.4, "r²SCAN+rVV10": 0.38, "PBEsol": 0.37, "RPBE": 0.47}}, "agreement": "r²SCAN, r²SCAN+rVV10, PBEsol and RPBE put the static binding energy from 0.38 to 0.48 eV, a spread of 25% of r²SCAN's value.", "log₁₀ of the vacancies per host atom that would trap half of the guests": {"100 °C": {"r²SCAN": -6.0, "r²SCAN+rVV10": -5.7, "PBEsol": -5.6, "RPBE": -7.0}, "400 °C": {"r²SCAN": -3.6, "r²SCAN+rVV10": -3.4, "PBEsol": -3.4, "RPBE": -4.1}, "800 °C": {"r²SCAN": -2.5, "r²SCAN+rVV10": -2.4, "PBEsol": -2.3, "RPBE": -2.8}}, "in r²SCAN": {"form": "The guest lies 1.67 Å from the nearest site, which is one of Al. Site with no atom of its own within 0.7 Å: V (2.2 Å from the guest).", "guest's nearest atoms' distances, Å": {"Al": [1.8, 1.8, 1.8], "V": [2.09]}, "guest's Bader charge, e": -1.76, "guest's Bader volume, Å³": 12.8, "quanta of the guest's vibrations, meV": [44, 75, 75], "relaxation volume, Å³": 3.3, "strain energy of the fixed cell, eV": 0.01, "atoms around the guest (x y z from it, Å)": "Al -1.56 -0.90 -0.09; Al 1.56 -0.90 -0.09; Al 0.00 1.80 -0.09; V 0.00 0.00 2.09; Al 2.89 1.67 -0.06; Al -2.89 1.67 -0.06; Al 0.00 -3.34 -0.06; V 2.90 0.00 2.11"}}}, "run_times": ["a perfect crystal, relaxed in r²SCAN in VASP, 5 runs (1 to 8 atoms): 50 to 618 s each on 32 vCPUs (AMD EPYC, Intel Xeon).", "a perfect crystal, relaxed in PBEsol in VASP, 4 runs (1 to 8 atoms): 27 to 374 s each on 32 vCPUs (AMD EPYC).", "a perfect crystal, relaxed in RPBE in VASP, 4 runs (1 to 8 atoms): 27 to 439 s each on 32 vCPUs (AMD EPYC, Intel Xeon).", "a perfect crystal, relaxed in r²SCAN+rVV10 in VASP, 4 runs (1 to 8 atoms): 52 to 919 s each on 32 vCPUs (AMD EPYC).", "a reference gas, relaxed in r²SCAN in VASP, with its vibrations, 3 runs (2 to 3 atoms): 197 to 478 s each on 16 vCPUs (AMD EPYC).", "a reference gas, relaxed in PBEsol in VASP, with its vibrations, 3 runs (2 to 3 atoms): 195 to 297 s each on 16 vCPUs (AMD EPYC, Intel Xeon).", "a reference gas, relaxed in RPBE in VASP, with its vibrations, 3 runs (2 to 3 atoms): 90 to 297 s each on 16 vCPUs (AMD EPYC, Intel Xeon).", "a reference gas, relaxed in r²SCAN+rVV10 in VASP, with its vibrations, 3 runs (2 to 3 atoms): 550 to 1,077 s each on 16 vCPUs (AMD EPYC).", "single points in r²SCAN and r²SCAN+rVV10 in VASP, with Bader charges by critic2, and r²SCAN's levels on the fine mesh, 10 runs (127 to 129 atoms): 2,729 to 9,330 s each on 32 vCPUs (AMD EPYC, Intel Xeon).", "a PBEsol single point in VASP, on the coarse mesh, 10 runs (127 to 129 atoms): 748 to 1,154 s each on 16 vCPUs (AMD EPYC, Intel Xeon).", "a RPBE single point in VASP, on the coarse mesh, 10 runs (127 to 129 atoms): 1,089 to 1,765 s each on 16 vCPUs (AMD EPYC, Intel Xeon).", "a search for forms and paths with the learned potential PET-MAD-S 1.6, which only proposes structures (129 atoms): 2,071 s on 8 vCPUs (AMD EPYC).", "a search for forms and paths with the learned potential PET-OMAD-S 1.0, which only proposes structures (129 atoms): 1,752 s on 8 vCPUs (AMD EPYC).", "the choice of the next runs, with any further paths from the learned potential PET-MAD-S 1.6, 4 runs: 2 to 4 s each on 4 vCPUs (AMD EPYC, Intel Xeon).", "a r²SCAN single point in VASP, to screen a proposed structure, 40 runs (127 to 129 atoms): 787 to 2,487 s each on 16 vCPUs (AMD EPYC, Intel Xeon).", "a r²SCAN relaxation in VASP, with the guest's force constants, 5 runs (128 to 129 atoms): 2,149 to 3,822 s each on 32 vCPUs (AMD EPYC, Intel Xeon).", "a r²SCAN search for a saddle in VASP, with the guest's force constants and a descent to its ends, 2 runs (129 atoms): 6,103 to 6,184 s each on 32 vCPUs (AMD EPYC).", "PBEsol single points in VASP, with and without spin, 5 runs (128 to 129 atoms): 1,811 to 2,802 s each on 16 vCPUs (AMD EPYC, Intel Xeon).", "a search for single sites' forms with the learned potential PET-MAD-S 1.6, which only proposes structures, 3 runs (127 atoms): 239 to 484 s each on 4 vCPUs (AMD EPYC).", "a search for single sites' forms with the learned potential PET-OMat-S 1.0, which only proposes structures, 6 runs (127 atoms): 14 to 316 s each on 4 vCPUs (AMD EPYC, Intel Xeon).", "a r²SCAN relaxation in VASP, 3 runs (127 atoms): 2,004 to 2,276 s each on 32 vCPUs (AMD EPYC).", "a search for the guest's forms at a vacancy with the learned potential PET-MAD-S 1.6, which only proposes structures, 6 runs (128 atoms): 126 to 343 s each on 8 vCPUs (AMD EPYC, Intel Xeon).", "a search for the guest's forms at a vacancy with the learned potential PET-OMAD-S 1.0, which only proposes structures, 3 runs (128 atoms): 187 to 206 s each on 8 vCPUs (AMD EPYC, Intel Xeon)."]}